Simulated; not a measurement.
{"formula": "Y(HF)(BF4)2F", "space_group": "P2_1/m", "property": "Bader charges", "method": {"name": "r²SCAN, with Bader's analysis of the density", "program": "our DFT code", "known_error": "In our tests on over 100 crystals, our DFT code's and VASP's mean charges of an element differed by 0.01 e in the median, and by about 0.3 e at most, in perchlorates, where our DFT code's match a calculation with all the electrons."}, "notes": ["Sites are numbered by element in the order of the structure's list, and are given only where an element's atoms differ by 0.05 e or more.", "A Bader charge is not an oxidation state: in a salt it's usually smaller, and in an alloy it also counts how the atoms share the space.", "Our own script averages the atoms' charges, and gives any maximum of the density on a bond between two like atoms of a non-metal or metalloid to those atoms.", "The remaining notes are on the crystal's structure and ground state.", "The gap of a halide in r²SCAN is typically 25 to 35% too narrow, by our tests."], "values": {"mean_charges_e": {"Y": 2.49, "B": 2.53, "H": 0.77, "F": -0.83}, "charges_of_unlike_sites_e": {"F1": -0.77, "F2": -0.85, "F3": -0.85, "F4": -0.85, "F5": -0.83, "F6": -0.77, "F7": -0.85, "F8": -0.85}, "mean_basin_volumes_Å3": {"Y": 11.7, "B": 1.0, "H": 0.9, "F": 14.1}}, "structure": {"cell": {"a": 6.956, "b": 5.666, "c": 8.599, "beta": 113.27}, "sites": [["Y", "2e", 0.2281, 0.25, 0.154], ["B", "2e", 0.4226, 0.25, 0.8104], ["B", "2e", 0.7405, 0.25, 0.5506], ["H", "2e", 0.9393, 0.25, 0.3522], ["F", "2a", 0, 0, 0], ["F", "2e", 0.2743, 0.25, 0.8841], ["F", "2e", 0.3317, 0.25, 0.639], ["F", "2e", 0.5662, 0.25, 0.3974], ["F", "2e", 0.922, 0.25, 0.5197], ["F", "2e", 0.9398, 0.25, 0.2404], ["F", "4f", 0.2613, 0.5491, 0.3541], ["F", "4f", 0.4466, 0.5481, 0.13]], "relaxed_in": "r²SCAN", "starting_structure": "a guess, made by putting other elements into another crystal's structure, and relaxing or resizing it with learned potentials"}, "ground_state": {"method": "r²SCAN", "program": "our DFT code", "energy_above_hull_meV_per_atom": 0, "magnetic_order": "none"}, "run_times": {"this_property": ["Our DFT code, r²SCAN single point with Bader charges (28 atoms, 144 k-points): 21 s on 16 vCPUs (Intel Xeon)."]}}